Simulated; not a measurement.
{"reaction": "SiF4 + SiH2Cl2 → SiHCl2SiF3 + HF", "what": "Silylation in the gas: the SiHCl2 of SiH2Cl2 takes the place of F on Si, and that leaves with its H.", "about": "One reaction of two uncharged molecules in the gas. The first is a precursor for atomic layer or chemical vapour deposition, a fragment of one or the product of its earlier exchanges, and the other a co-reactant, etchant, by-product or radical that it may meet. Such reactions run where doses overlap, and are only analogues of those on a surface. The reaction was listed by rule, so the same pair may react faster in another way, and its molecules may never have been made. Each is taken as a monomer, though some, such as BH3 and many of Al's, dimerise. Formulas show which atoms are joined, and no multiple bonds.", "method": {"program": "PySCF 2.15.1, in Gaussian basis sets with density fitting. Elements beyond Kr have scalar-relativistic core potentials, and lighter ones no relativity.", "search": "The learned potential OrbMol-v2 searched each molecule's shapes, conformers and spins. It sought the path from random guesses with the bonds half made, and by drawing the free molecules together, and followed each saddle down on both sides. Isomers of one complex are taken to interconvert freely.", "structures": "The lowest few forms of each molecule and the lowest path's saddles were relaxed in ωB97X-D3(BJ), in def2-TZVP with def2-SVP on C and H. So were that path's intermediates, and the reactants' complex and the deepest one where the potential binds them by over 34 kJ/mol, in one whole spin. That functional also gave the harmonic vibrations (by finite differences), the dipoles, the Mayer bond orders and the Hirshfeld charges, whose free atoms are spherical, spin-restricted Hartree–Fock ones.", "energies": "Single points on those structures in def2-TZVPD, with no counterpoise correction. ωB97M-V is the main method, and each molecule has the spin that is lowest in it. Open shells are unrestricted, and so is a singlet saddle, pair's complex or molecule with a partly filled d shell, where ωB97X-D3(BJ) finds that lower. Those states were tested for stability only in that functional, from which the others start. The d⁰ molecules of Cr, Ru and Os were tested too, unless a doubt says otherwise, but are taken as open shells only where all four functionals prefer that by 8 kJ/mol or more, since exact exchange favours it. Other singlet molecules are restricted and untested. r²SCAN has no exact exchange, and usually puts barriers too low. Spin–orbit coupling is left out, but for the levels of free O, OH and halogen atoms, which are from separate first-order PBE0 runs in our DFT code.", "CCSD(T)": "On restricted Hartree–Fock orbitals with a frozen core, in def2-TZVPP, plus MP2's change on going to def2-QZVPP. It isn't extrapolated to a complete basis. Transition metals' outer s and p shells, and the d shells of Ga to Br and In to I, are correlated in these valence bases with no counterpoise correction, which overbinds their saddles and complexes (by up to 26 kJ/mol, or 39%, in a few tests in MP2).", "thermal_terms": "Ideal gases at 1 bar, of rigid rotors with unscaled harmonic vibrations, each in one conformer. The entropy of modes under about 100 cm⁻¹ is damped by Grimme's formula. All the methods share these terms.", "rates": "Transition-state theory from the free reactants over each saddle, with Eckart's tunnelling. That is in series with their meeting, as hard spheres 5 Å across, and with the products' parting, by detailed balance with such a meeting (or for a single product, with its falling apart at kT/h). They're forward rates, in the limit of high pressure, with any complex in a steady state. An error of 10 kJ/mol changes one eightfold at 300 °C. The shared entropies' error can be tenfold too, and isn't in the spread."}, "known_errors": ["Against measurements on small molecules, ωB97M-V missed three of our five marks. Its reaction enthalpies are off by 7 kJ/mol on average (8%) in 27 cases with no transition metal, which passed, and by 20 (24%) in 14 with one, which missed. Its 16 rates of abstraction are off threefold on average, which passed. Its 12 other rates are off twentyfold, and their changes between like cases by 106%, which missed. The worst are its only two of transition metals: Ti(NMe2)4 with NH3 is ten million times too slow, for no known reason, and Fe(CO)4 with H2, which changes spin, 20,000 times too fast. Its 20 activation energies are off by 7 kJ/mol (42%), which missed. In that order CCSD(T), which lacks that Ti case, is off by 6%, 16%, elevenfold, eightfold and 21%. Four more cases have no calculated rate. Nearly all the rates are of silanes and germanes, and none is of Mo, W, Ru, Rh or Ir, nor of an exchange between centres, a silylation, an addition to an oxo or a transfer of O.", "In 47 random cases with a rate, most of them small, a separate search from other random starts gave one over ten times higher in 1 (2%), by 300,000 times, and over ten times lower in 2.", "DFT refines only the potential's lowest saddle for a stage, unless that fails. "], "molecules": {"SiF4": {"spin": "singlet", "reacting_bonds": ["Si–F 1.57 Å, order 1.20"], "charges_e": ["Si +0.69"], "dipole_D": 0.0, "symmetry_number": 12}, "SiH2Cl2": {"spin": "singlet", "reacting_bonds": ["H–Si 1.47 Å, order 0.94"], "dipole_D": 1.23, "symmetry_number": 2}, "SiHCl2SiF3": {"spin": "singlet", "reacting_bonds": ["Si–Si 2.32 Å, order 0.90"], "charges_e": ["Si +0.49"], "dipole_D": 1.42, "symmetry_number": 1}, "HF": {"spin": "singlet", "reacting_bonds": ["H–F 0.93 Å, order 0.97"], "dipole_D": 1.9, "symmetry_number": 1}}, "reaction_enthalpy_at_298_K_kJ_mol": {"ωB97M-V": 169.6, "PW6B95-D3(BJ)": 162.6, "PBE0-D3(BJ)": 150.2, "r²SCAN-D4": 168.3, "CCSD(T)": 173.0, "range": "22.8 kJ/mol, 14% of their mean size", "signs": "agree"}, "of_which_zero_point_kJ_mol": -3.1, "reaction_entropy_at_298_K_J_mol_K": 5.1, "ωB97M-V_reaction_free_energy_at_1_bar_kJ_mol": {"100 °C": 168.3, "200 °C": 168.6, "300 °C": 168.8, "400 °C": 168.9}, "paths": [{"whole_spin": "singlet", "tries": 192, "path": "The lowest found. A lower one may exist.", "stages": [{"saddle_between": "the reactants' complex and the products' complex, by descents in DFT", "imaginary_mode_cm-1": "1127i", "enthalpy_over_the_free_reactants_at_298_K_kJ_mol": {"ωB97M-V": 303.8, "PW6B95-D3(BJ)": 296.1, "PBE0-D3(BJ)": 280.3, "r²SCAN-D4": 280.3, "CCSD(T)": 323.8, "range": "43.5 kJ/mol, 15% of their mean size", "signs": "agree"}, "of_which_zero_point_kJ_mol": -5.1, "entropy_at_298_K_J_mol_K": -143.5, "parting": ["Si–F 1.87 Å, order 0.61", "H–Si 1.86 Å, order 0.31"], "forming": ["Si–Si 2.56 Å, order 0.59", "H–F 1.15 Å, order 0.43"], "other_bonds_between_the_two": ["Si–H 1.75 Å, order 0.22"], "charge_on_the_first_reactants_atoms_e": -0.15, "structure_Å": "F 0.00 0.00 0.00; Si -1.01 -0.33 1.16; F -2.42 0.36 0.16; F -1.67 -1.77 1.13; F 0.01 -0.51 2.40; Cl -2.43 0.26 4.37; Si -1.73 1.44 2.87; H -2.27 0.89 1.17; H -0.44 2.05 3.21; Cl -3.08 2.94 2.51"}]}], "rates": {"°C": [100, 200, 300, 400], "log10_rate_constant_cm3_per_molecule_and_s": {"ωB97M-V": [-56.1, -47.2, -41.3, -37.1], "PW6B95-D3(BJ)": [-55.0, -46.3, -40.6, -36.5], "PBE0-D3(BJ)": [-52.8, -44.6, -39.2, -35.3], "r²SCAN-D4": [-52.8, -44.6, -39.2, -35.3], "CCSD(T)": [-58.9, -49.4, -43.1, -38.7], "range": [6.1, 4.8, 3.9, 3.4]}, "ωB97M-V_log10_chance_per_collision": [-46.6, -37.7, -31.9, -27.7], "ωB97M-V_limited_at_300_°C_by": "a saddle", "ωB97M-V_tunnelling_factor_at_the_highest_saddle": [2.6, 1.7, 1.4, 1.3]}, "run_times": ["search over shapes, conformers and spins, with the learned potential OrbMol-v2, 4 runs (2 to 8 atoms): 12 to 18 s each on 4 vCPUs (AMD EPYC, Intel Xeon).", "ωB97X-D3(BJ) relaxations and vibrations, and single points in four functionals, in PySCF, 2 runs (5 to 8 atoms): 58 to 483 s each on 8 vCPUs (AMD EPYC).", "ωB97X-D3(BJ) relaxations and vibrations, and single points in four functionals, in PySCF, 2 runs (2 to 5 atoms): 10 to 66 s each on 4 vCPUs (AMD EPYC).", "search for a reaction's path, with the learned potential OrbMol-v2, 2 runs (10 atoms): 173 to 389 s each on 16 vCPUs (AMD EPYC).", "ωB97X-D3(BJ) saddle search and vibrations, and single points in four functionals, in PySCF (10 atoms): 1,542 s on 8 vCPUs (Intel Xeon).", "CCSD(T) in a triple-zeta basis, and MP2 in that and a quadruple-zeta one, in PySCF, 2 runs (8 to 10 atoms): 805 to 1,442 s each on 16 vCPUs (AMD EPYC).", "CCSD(T) in a triple-zeta basis, and MP2 in that and a quadruple-zeta one, in PySCF (5 atoms): 86 s on 8 vCPUs (AMD EPYC).", "CCSD(T) in a triple-zeta basis, and MP2 in that and a quadruple-zeta one, in PySCF, 2 runs (2 to 5 atoms): 4 to 63 s each on 4 vCPUs (AMD EPYC)."]}